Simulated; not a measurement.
{"subject": "Segregation of Ag to the Σ5 (310)[001] symmetric tilt boundary of Cu (fcc)", "series": ["Guests at the Σ5 (310)[001] symmetric tilt boundary of Cu (fcc), in which the guest changes", "Ag at the grain boundaries of Cu (fcc), in which the boundary changes", "Ag at the Σ5 (310)[001] symmetric tilt boundary of fcc metals, in which the host changes"], "method": "Plane-wave PAW r²SCAN, at a cutoff of 450 eV, with no spin–orbit coupling, zero-point energy or entropy. The periodic cell has 160 sites and one guest for every 0.81 nm² of the boundary, 9.1 Å from its images. Its size is fixed, and its second boundary, whose atoms are held, is 11.6 Å away. The learned potential PET-MAD proposed forms at the boundary from 22 starts. r²SCAN relaxed 6 of those forms, mostly the likeliest to be lowest. The perfect crystal, in a cell of 108 sites, was searched likewise. The starts had the guest both on sites and in holes, and an atom that it replaces goes to the perfect crystal. A guest beside a vacancy wasn't tried, and a large one may lie lower there. Relaxations ran to 0.015 eV/Å, looser than the program's default, on 4 k-points with a Gaussian smearing of 0.25 eV. Each energy is a single point on 32 k-points, at a smearing of 0.15 eV, with a search for lower electronic states, extrapolated to no smearing. In those the program solves a few k-points and interpolates to the rest, which isn't its default, and the search's trials take a coarser mesh. The other cells' meshes are about as dense. The other methods are such single points on r²SCAN's lowest structures, scaled to their own volume of Cu: PBEsol (360 eV, lengths × 0.9964) and RPBE (360 eV, lengths × 1.0269). Neighbours are an element's atoms up to 1.25 times as far as its nearest. A segregation energy is a form's energy less that of the guest's lowest form in the perfect crystal, so a negative one means that the boundary binds it. Whether the guest would dissolve or precipitate isn't tested.", "known_errors": "In our tests on 14 cases in metals, twice the area moved the lowest segregation energy by 0.04 eV on average (6% of the mean size, and at most 0.20 eV), and the change in the work of separation by 0.05 eV on average (5% of the mean size, and at most 0.39 eV). Harder searches on other potentials found a form over 0.05 eV lower, in the bulk or at the boundary, in none of 40 random cases, and on the faces in 1 of 40.", "lab_check": "This sort missed its lab check, of segregation energies in metals. Differences between guests' enthalpies in one metal were off by 0.43 eV, or 139% of their measured size. The median of three of our higher-energy boundaries stood for a polycrystal. Ours is the lowest site's energy at 0 K, while a measurement is made hot, and averages over many sites.", "clean_boundary": {"method": "r²SCAN", "crystal": "fcc", "sigma": 5, "disorientation_deg": 36.87, "energy_J_m2": 0.972, "excess_volume_A": 0.33, "work_of_separation_J_m2": 2.82, "roomiest_hole_radius_A": 2.03, "roomiest_hole_radius_in_the_bulk_A": 1.79, "repeat_in_coincidence_cells": 1, "found_by": "A search of 1,189 trials on interatomic potentials, ranked by the learned PET-MAD, varied the grains' slide, the boundary's number of atoms and its repeat, at the crystal's composition. r²SCAN relaxed the lowest candidates, and this is the lowest of those that ended soundly, or the simplest that ties with it."}, "in_the_perfect_crystal": [{"form": "in place of Cu", "r²SCAN": {"site_without_the_guest": {"neighbours": "12 Cu at a mean 2.53 Å", "Voronoi_volume_A3": 11.4}, "guest_to_neighbours_A": {"Cu": [2.59, 2.59, 2.59, 2.59, 2.59, 2.59, 2.59, 2.59, 2.59, 2.59, 2.59, 2.59]}, "guest_Voronoi_volume_A3": 12.3, "largest_move_of_the_host_A": 0.06, "guest_Bader_charge_e": -0.17}}], "at_the_boundary": [{"form": "in place of Cu, on the plane (the roomiest site)", "such_places_per_nm2": 4.95, "r²SCAN": {"site_without_the_guest": {"neighbours": "14 Cu at a mean 2.75 Å", "Voronoi_volume_A3": 14.1}, "guest_to_neighbours_A": {"Cu": [2.66, 2.66, 2.69, 2.69, 2.69, 2.69, 2.85, 2.85, 2.85, 2.85, 2.88, 2.88, 2.89, 2.89]}, "guest_Voronoi_volume_A3": 14.8, "largest_move_of_the_host_A": 0.07, "guest_Bader_charge_e": -0.03, "segregation_energy_eV": -0.79}}, {"form": "in place of Cu, 1.6 Å from the plane", "such_places_per_nm2": 9.89, "r²SCAN": {"site_without_the_guest": {"neighbours": "11 Cu at a mean 2.54 Å", "Voronoi_volume_A3": 12.2}, "guest_to_neighbours_A": {"Cu": [2.5, 2.5, 2.59, 2.59, 2.62, 2.62, 2.64, 2.67, 2.67, 2.67, 2.86, 2.98]}, "guest_Voronoi_volume_A3": 13.5, "largest_move_of_the_host_A": 0.16, "guest_Bader_charge_e": -0.11, "segregation_energy_eV": -0.23}}, {"form": "in place of Cu, 2.1 Å from the plane", "such_places_per_nm2": 9.89, "r²SCAN": {"site_without_the_guest": {"neighbours": "12 Cu at a mean 2.56 Å", "Voronoi_volume_A3": 11.8}, "guest_to_neighbours_A": {"Cu": [2.49, 2.51, 2.59, 2.59, 2.62, 2.62, 2.64, 2.65, 2.68, 2.68, 2.85, 2.85]}, "guest_Voronoi_volume_A3": 13.1, "largest_move_of_the_host_A": 0.17, "guest_Bader_charge_e": -0.16, "segregation_energy_eV": -0.18}}, {"form": "in place of Cu, 1.1 Å from the plane", "such_places_per_nm2": 9.89, "r²SCAN": {"site_without_the_guest": {"neighbours": "10 Cu at a mean 2.49 Å", "Voronoi_volume_A3": 11.9}, "guest_to_neighbours_A": {"Cu": [2.39, 2.51, 2.55, 2.55, 2.6, 2.64, 2.64, 2.64, 2.72, 2.72]}, "guest_Voronoi_volume_A3": 13.6, "largest_move_of_the_host_A": 0.21, "guest_Bader_charge_e": -0.18, "segregation_energy_eV": -0.14}}, {"form": "in place of Cu, on the plane (the tightest site)", "such_places_per_nm2": 4.95, "r²SCAN": {"site_without_the_guest": {"neighbours": "10 Cu at a mean 2.47 Å", "Voronoi_volume_A3": 11.4}, "guest_to_neighbours_A": {"Cu": [2.5, 2.51, 2.55, 2.55, 2.55, 2.55, 2.66, 2.66, 2.66, 2.66]}, "guest_Voronoi_volume_A3": 13.1, "largest_move_of_the_host_A": 0.2, "guest_Bader_charge_e": -0.22, "segregation_energy_eV": -0.11}}, {"form": "in place of Cu, 2.7 Å from the plane", "such_places_per_nm2": 9.89, "r²SCAN": {"site_without_the_guest": {"neighbours": "12 Cu at a mean 2.55 Å", "Voronoi_volume_A3": 11.6}, "guest_to_neighbours_A": {"Cu": [2.53, 2.53, 2.56, 2.56, 2.58, 2.62, 2.62, 2.62, 2.63, 2.63, 2.66, 2.91]}, "guest_Voronoi_volume_A3": 12.7, "largest_move_of_the_host_A": 0.15, "guest_Bader_charge_e": -0.17, "segregation_energy_eV": -0.07}}], "lowest_form": {"segregation_energy_eV": {"r²SCAN": -0.79, "PBEsol": -0.77, "RPBE": -0.66}, "agreement": "The methods agree on the sign. In r²SCAN, PBEsol and RPBE the boundary binds the guest. They span 0.13 eV, or 16% of the largest."}, "cohesion": {"method": "The cell is parted at the weakest cut that was found for the clean boundary (others may be as weak) by 13 Å of vacuum, with a dipole correction, and relaxed. The change in the work of separation is the guest's energy on the faces less that in its lowest form at the boundary (Rice and Wang's measure), so a positive one strengthens it and a negative one embrittles it. This is ideal brittle parting, with no plasticity, and it matters only as far as the guest gathers there. r²SCAN relaxed 3 of the potential's forms on the faces.", "lab_check": "This sort passed its lab check, of the sign of a guest's effect on cohesion in metals. Most of those measurements are loose, and the size of the change is unchecked.", "with_the_guest_in_its_lowest_form_on_or_just_under_either_face": {"form": "in place of Cu, 0.3 Å beyond the outermost plane of a face", "r²SCAN": {"site_without_the_guest": {"neighbours": "6 Cu at a mean 2.46 Å"}, "guest_off_that_site_A": 0.32, "guest_to_neighbours_A": {"Cu": [2.63, 2.63, 2.63, 2.63, 2.66, 2.67]}, "largest_move_of_the_host_A": 0.09, "guest_Bader_charge_e": -0.05, "change_in_work_function_eV": -0.08, "segregation_energy_eV": -0.85}, "change_in_work_of_separation_eV_per_guest": {"r²SCAN": -0.06, "PBEsol": -0.01, "RPBE": -0.1}, "at_this_coverage": {"r²SCAN": {"J_m2": -0.01, "percent_of_the_clean_work": -0.4}}, "agreement": "In r²SCAN and RPBE it lowers the work of separation of the boundary. In PBEsol the value is within 0.05 eV of zero. They span 0.09 eV, or 90% of the largest."}, "with_the_guest_left_where_that_cut_finds_it": {"form": "in place of Cu, 0.2 Å beneath the outermost plane of a face", "r²SCAN": {"site_without_the_guest": {"neighbours": "8 Cu at a mean 2.49 Å"}, "guest_off_that_site_A": 0.36, "guest_to_neighbours_A": {"Cu": [2.61, 2.61, 2.62, 2.62, 2.7, 2.71, 2.72, 2.73]}, "largest_move_of_the_host_A": 0.11, "guest_Bader_charge_e": -0.09, "change_in_work_function_eV": -0.03, "segregation_energy_eV": -0.7}, "change_in_work_of_separation_eV_per_guest": {"r²SCAN": 0.09, "PBEsol": 0.13, "RPBE": 0.06}, "at_this_coverage": {"r²SCAN": {"J_m2": 0.02, "percent_of_the_clean_work": 0.6}}, "agreement": "The methods agree on the sign. In r²SCAN, PBEsol and RPBE it raises the work of this parting, which isn't the easiest. They span 0.07 eV, or 54% of the largest."}}, "structure": {"about": "The lowest form at the boundary, relaxed in r²SCAN, in Å, from the guest outwards. The boundary is normal to z.", "cell": [[7.151, 5.654, 0.0], [-7.151, 5.654, 0.0], [0.0, 0.0, 23.268]], "atoms": "Ag 0.00 0.00 0.00; Cu -1.82 -1.94 0.00; Cu 1.82 -1.94 0.00; Cu -1.84 1.58 -1.16; Cu 1.84 1.57 -1.16; Cu -1.84 1.58 1.16; Cu 1.84 1.58 1.16; Cu 1.80 -0.69 -2.11; Cu 1.80 -0.69 2.11; Cu -1.80 -0.69 2.11; Cu -1.80 -0.69 -2.11; Cu 0.00 -2.42 1.57; Cu 0.00 -2.42 -1.57; Cu 0.00 0.99 2.71; Cu 0.00 0.99 -2.71; Cu 3.56 -0.05 0.00; Cu -3.56 -0.05 0.00; Cu 0.00 3.26 1.55; Cu 0.00 3.26 -1.55; Cu 0.00 -1.26 3.82; Cu 0.00 -1.26 -3.82; Cu -1.81 3.79 0.00; Cu 1.81 3.79 0.00; Cu -3.57 -2.38 1.60; Cu 3.57 -2.38 1.60; Cu 3.57 -2.38 -1.60; Cu -3.57 -2.38 -1.60; Cu -3.58 0.97 2.73; Cu 3.58 0.97 -2.73; Cu 3.58 0.97 2.73; Cu -3.58 0.97 -2.73; Cu 1.79 2.71 -3.31; Cu -1.79 2.71 -3.31; Cu 1.79 2.71 3.31; Cu -1.79 2.71 3.31; Cu -1.80 -4.14 1.15; Cu 1.80 -4.14 1.15; Cu -1.80 -4.14 -1.15; Cu 1.80 -4.14 -1.15; Cu 1.78 0.42 -4.40; Cu 1.78 0.42 4.40; Cu -1.79 0.42 4.40; Cu -1.79 0.42 -4.40; Cu 1.78 -2.95 -3.30; Cu 1.78 -2.95 3.30; Cu -1.78 -2.95 -3.30; Cu -1.78 -2.95 3.30; Cu 3.57 -1.27 -3.85; Cu 3.57 -1.27 3.85; Cu -3.57 -1.27 3.85; Cu -3.57 -1.27 -3.85; Cu 0.00 -4.69 2.71; Cu 0.00 -4.69 -2.71; Cu 0.00 2.12 -4.99; Cu 0.00 2.12 4.99; Cu 0.00 5.61 0.00; Cu 5.36 -0.70 -2.12; Cu 5.36 -0.70 2.12; Cu -5.36 -0.70 2.12; Cu -5.36 -0.70 -2.12; Cu 0.00 4.38 3.84; Cu 0.00 4.38 -3.84; Cu 0.00 -0.15 6.10; Cu 0.00 -0.15 -6.10; Cu 0.00 -3.53 -4.98; Cu 0.00 -3.53 4.98; Cu 1.78 -1.83 -5.54; Cu -1.79 -1.83 -5.54; Cu 1.78 -1.83 5.55; Cu -1.79 -1.83 5.55; Cu 3.58 2.12 -4.98; Cu 3.58 2.12 4.98; Cu -3.58 2.12 4.98; Cu -3.58 2.12 -4.98; Cu 5.37 0.42 -4.40; Cu 5.37 0.42 4.40; Cu -5.37 0.42 4.40; Cu -5.37 0.42 -4.40; Cu 1.79 3.82 -5.55; Cu -1.79 3.82 -5.55; Cu 1.79 3.82 5.55; Cu -1.79 3.82 5.55; Cu 3.57 -0.14 -6.10; Cu 3.57 -0.14 6.10; Cu -3.58 -0.14 6.10; Cu -3.58 -0.14 -6.10; Cu 1.79 1.55 -6.67; Cu 1.79 1.55 6.67; Cu -1.79 1.55 -6.67; Cu -1.79 1.55 6.67; Cu 0.00 -2.40 -7.25; Cu 0.00 -2.40 7.25; Cu 0.00 3.25 -7.25; Cu 0.00 3.25 7.25; Cu 1.78 -4.10 -6.67; Cu 1.78 -4.10 6.67; Cu -1.79 -4.10 -6.67; Cu -1.79 -4.10 6.67; Cu 1.78 -0.71 -7.81; Cu 1.78 -0.71 7.81; Cu -1.79 -0.71 -7.81; Cu -1.79 -0.71 7.81; Cu 0.00 5.51 6.10; Cu 0.00 5.51 -6.10; Cu 0.00 0.97 -8.35; Cu 0.00 0.97 8.35; Cu 3.57 -2.40 -7.25; Cu 3.57 -2.40 7.25; Cu -3.58 -2.40 -7.25; Cu -3.58 -2.40 7.25; Cu 3.57 0.97 -8.35; Cu 3.57 0.97 8.35; Cu -3.58 0.97 -8.35; Cu -3.58 0.97 8.35; Cu 5.36 -0.71 -7.81; Cu 5.36 -0.71 7.81; Cu 1.78 2.71 -8.93; Cu -5.37 -0.71 -7.81; Cu -1.79 2.71 -8.93; Cu 1.78 2.71 8.93; Cu -5.37 -0.71 7.81; Cu -1.79 2.71 8.93; Cu 1.78 -2.95 -8.93; Cu 0.00 -4.69 -8.35; Cu 0.00 -4.69 8.35; Cu 1.78 -2.95 8.93; Cu -1.79 -2.95 -8.93; Cu -1.79 -2.95 8.93; Cu 0.00 -1.29 -9.54; Cu 0.00 -1.29 9.54; Cu 1.78 0.41 -10.07; Cu 1.78 0.41 10.07; Cu -1.79 0.42 -10.07; Cu -1.79 0.42 10.07; Cu 3.57 -1.29 -9.54; Cu 3.57 -1.29 9.54; Cu -3.58 -1.29 -9.54; Cu -3.58 -1.29 9.54; Cu 0.00 4.37 -9.54; Cu 0.00 4.37 9.54; Cu 0.00 2.14 -10.49; Cu 0.00 2.14 10.49; Cu 0.00 -3.51 -10.49; Cu 0.00 -3.51 10.49; Cu 3.57 2.14 -10.49; Cu 3.57 2.14 10.49; Cu -3.58 2.14 -10.49; Cu -3.58 2.14 10.49; Cu 5.36 0.41 -10.07; Cu 5.36 0.41 10.07; Cu -5.37 0.41 -10.07; Cu -5.37 0.41 10.07; Cu 0.00 -0.09 -11.63; Cu 1.78 -1.93 -11.63; Cu -1.79 -1.93 -11.63; Cu 3.57 -0.09 -11.63; Cu -3.58 -0.09 -11.63; Cu 1.78 3.72 -11.63; Cu -1.79 3.72 -11.63; Cu 0.00 5.56 -11.63"}, "run_times": ["relaxations with the learned potential PET-MAD, which propose the guest's sites, 3 runs (108 to 160 atoms): 115 to 278 s each on 16 vCPUs (AMD EPYC).", "r²SCAN relaxation, 12 runs (108 to 160 atoms): 87 to 290 s each on 8 vCPUs (AMD EPYC).", "r²SCAN single point, with a search for lower electronic states, in the DFT code, 2 runs (108 to 160 atoms): 354 to 772 s each on 16 vCPUs (AMD EPYC).", "r²SCAN single point, with a search for lower electronic states, in the DFT code, 10 runs (108 to 161 atoms): 40 to 89 s each on one H200.", "PBEsol stresses of the perfect crystal, for its lattice, in the DFT code (1 atoms): 4 s on 16 vCPUs (AMD EPYC).", "PBEsol single point, with a search for lower electronic states, in the DFT code, 2 runs (108 atoms): 292 to 319 s each on 8 vCPUs (AMD EPYC).", "RPBE stresses of the perfect crystal, for its lattice, in the DFT code (1 atoms): 5 s on 16 vCPUs (AMD EPYC).", "RPBE single point, with a search for lower electronic states, in the DFT code, 2 runs (108 atoms): 348 to 466 s each on 8 vCPUs (AMD EPYC).", "PBEsol single point, with a search for lower electronic states, in the DFT code (160 atoms): 27 s on one H200.", "PBEsol single point, with a search for lower electronic states, in the DFT code (160 atoms): 26 s on one H100.", "RPBE single point, with a search for lower electronic states, in the DFT code, 2 runs (160 atoms): 26 to 28 s each on one H200.", "r²SCAN relaxation (160 atoms): 147 s on 16 vCPUs (AMD EPYC).", "r²SCAN relaxation, 4 runs (160 to 161 atoms): 11 to 16 s each on one H200.", "r²SCAN single point, with a search for lower electronic states, in the DFT code (160 atoms): 77 s on one H100.", "PBEsol single point, with a search for lower electronic states, in the DFT code, 3 runs (160 atoms): 577 to 970 s each on 16 vCPUs (AMD EPYC).", "RPBE single point, with a search for lower electronic states, in the DFT code, 3 runs (160 atoms): 541 to 917 s each on 16 vCPUs (AMD EPYC)."]}